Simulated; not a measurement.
{"series": "Adsorption of the hydrides of Si, P, S and Cl on 4H-SiC(000-1), with one H on each top C atom", "what_changes": "the element", "about": "These values are gathered from the members' own records, and the series may have further members that aren't given here. A pair of members is compared in the methods that have both. The methods disagree on it if two put it in opposite orders, each by more than any stated margin, and it's otherwise too close to tell if one is within that margin. Signs are counted likewise. A percentage is null where the mean size is within the margin. Agreement between methods doesn't show that they're right.", "quantities": [{"quantity": "adsorption energy, in eV", "methods_and_checks": ["Plane-wave PAW DFT, with one adsorbate in a periodic slab's cell. A learned potential proposed the poses, r²SCAN+rVV10 relaxed the best, and the other functionals took its lowest structure, which they relaxed again on metals and left as it was elsewhere, so another form may be lower in them. Each value is for the lowest structure found in which the adsorbate stays whole, counted from the clean slab and the free adsorbate, and is negative for binding. A member that reacted in every start, or in effect in its lowest structure, is missing. Reactions weren't searched for and no barrier was calculated, so a member with no remark on a lower product may be only metastable too. Members can also differ in their cell, as each one's coverage shows, and unlike surfaces in their slab's thickness and in how fully they're ended."], "members": [{"member": "SiH4", "note": "1.0 per nm²; no bond to the surface; its class is unchecked against measurements", "r²SCAN+rVV10": -0.16, "rev-vdW-DF2": -0.17, "RPBE-D3": -0.2, "HSE06-D3": -0.25, "ωB97M-V": -0.21}, {"member": "PH3", "note": "1.0 per nm²; no bond to the surface; its class is unchecked against measurements", "r²SCAN+rVV10": -0.15, "rev-vdW-DF2": -0.16, "RPBE-D3": -0.19, "HSE06-D3": -0.24, "ωB97M-V": -0.19}, {"member": "H2S", "note": "1.0 per nm²; no bond to the surface; its class is unchecked against measurements", "r²SCAN+rVV10": -0.15, "rev-vdW-DF2": -0.15, "RPBE-D3": -0.2, "HSE06-D3": -0.22, "ωB97M-V": -0.17}, {"member": "HCl", "note": "1.0 per nm²; no bond to the surface; its class is unchecked against measurements", "r²SCAN+rVV10": -0.17, "rev-vdW-DF2": -0.16, "RPBE-D3": -0.21, "HSE06-D3": -0.22, "ωB97M-V": -0.18}], "agreement": {"margin": 0.05, "all methods": {"on_each_member's_sign": {"agree": 4, "disagree": 0}, "on_each_pair's_order": {"agree": 0, "disagree": 0, "too_close_to_tell": 6}}, "rev-vdW-DF2 against r²SCAN+rVV10": {"on_each_member's_sign": {"agree": 4, "disagree": 0}, "on_each_pair's_order": {"agree": 0, "disagree": 0, "too_close_to_tell": 6}, "mean_difference": -0.0025, "mean_absolute_difference_as_percent_of_the_mean_size": 4.8, "mean_absolute_difference_in_changes_between_members_as_percent_of_their_mean_size": null}, "RPBE-D3 against r²SCAN+rVV10": {"on_each_member's_sign": {"agree": 4, "disagree": 0}, "on_each_pair's_order": {"agree": 0, "disagree": 0, "too_close_to_tell": 6}, "mean_difference": -0.0425, "mean_absolute_difference_as_percent_of_the_mean_size": 27.0, "mean_absolute_difference_in_changes_between_members_as_percent_of_their_mean_size": null}, "HSE06-D3 against r²SCAN+rVV10": {"on_each_member's_sign": {"agree": 4, "disagree": 0}, "on_each_pair's_order": {"agree": 0, "disagree": 0, "too_close_to_tell": 6}, "mean_difference": -0.075, "mean_absolute_difference_as_percent_of_the_mean_size": 47.6, "mean_absolute_difference_in_changes_between_members_as_percent_of_their_mean_size": null}, "ωB97M-V against r²SCAN+rVV10": {"on_each_member's_sign": {"agree": 4, "disagree": 0}, "on_each_pair's_order": {"agree": 0, "disagree": 0, "too_close_to_tell": 6}, "mean_difference": -0.03, "mean_absolute_difference_as_percent_of_the_mean_size": 19.0, "mean_absolute_difference_in_changes_between_members_as_percent_of_their_mean_size": null}}}]}